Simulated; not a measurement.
{"series": "Adsorption of CH4 on hydroxylated Al₂O₃", "what_changes": "its form and face", "about": "These values are gathered from the members' own records, and the series may have further members that aren't given here. A pair of members is compared in the methods that have both. The methods disagree on it if two put it in opposite orders, each by more than any stated margin, and it's otherwise too close to tell if one is within that margin. Signs are counted likewise. A percentage is null where the mean size is within the margin. Agreement between methods doesn't show that they're right.", "quantities": [{"quantity": "adsorption energy, in eV", "methods_and_checks": ["Plane-wave PAW DFT, with one adsorbate in a periodic slab's cell. A learned potential proposed the poses, r²SCAN+rVV10 relaxed the best, and the other functionals took its lowest structure, which they relaxed again on metals and left as it was elsewhere, so another form may be lower in them. Each value is for the lowest structure found in which the adsorbate stays whole, counted from the clean slab and the free adsorbate, and is negative for binding. A member that reacted in every start, or in effect in its lowest structure, is missing. Reactions weren't searched for and no barrier was calculated, so a member with no remark on a lower product may be only metastable too. Members can also differ in their cell, as each one's coverage shows, and unlike surfaces in their slab's thickness and in how fully they're ended."], "members": [{"member": "hydroxylated α-Al₂O₃(0001), with 15.3 bridging OH per nm²", "note": "0.7 per nm²; no bond to the surface; its class is unchecked against measurements", "r²SCAN+rVV10": -0.17, "rev-vdW-DF2": -0.15, "RPBE-D3": -0.2, "HSE06-D3": -0.19, "ωB97M-V": -0.18}, {"member": "hydroxylated α-Al₂O₃(1-102), with 4.1 terminal OH and 4.1 bridging OH per nm²", "note": "0.8 per nm²; no bond to the surface; counted from a metastable form of the clean slab; its class is unchecked against measurements", "r²SCAN+rVV10": -0.22, "rev-vdW-DF2": -0.17, "RPBE-D3": -0.22, "HSE06-D3": -0.23, "ωB97M-V": -0.23}, {"member": "amorphous Al₂O₃ with 7.2 OH per nm²", "note": "0.9 per nm²; no bond to the surface; counted from a metastable form of the clean slab; its class is unchecked against measurements", "r²SCAN+rVV10": -0.22, "rev-vdW-DF2": -0.19, "RPBE-D3": -0.25, "HSE06-D3": -0.24, "ωB97M-V": -0.23}], "agreement": {"margin": 0.05, "all methods": {"on_each_member's_sign": {"agree": 3, "disagree": 0}, "on_each_pair's_order": {"agree": 0, "disagree": 0, "too_close_to_tell": 3}}, "rev-vdW-DF2 against r²SCAN+rVV10": {"on_each_member's_sign": {"agree": 3, "disagree": 0}, "on_each_pair's_order": {"agree": 0, "disagree": 0, "too_close_to_tell": 3}, "mean_difference": 0.0333, "mean_absolute_difference_as_percent_of_the_mean_size": 16.4, "mean_absolute_difference_in_changes_between_members_as_percent_of_their_mean_size": null}, "RPBE-D3 against r²SCAN+rVV10": {"on_each_member's_sign": {"agree": 3, "disagree": 0}, "on_each_pair's_order": {"agree": 0, "disagree": 0, "too_close_to_tell": 3}, "mean_difference": -0.02, "mean_absolute_difference_as_percent_of_the_mean_size": 9.8, "mean_absolute_difference_in_changes_between_members_as_percent_of_their_mean_size": null}, "HSE06-D3 against r²SCAN+rVV10": {"on_each_member's_sign": {"agree": 3, "disagree": 0}, "on_each_pair's_order": {"agree": 0, "disagree": 0, "too_close_to_tell": 3}, "mean_difference": -0.0167, "mean_absolute_difference_as_percent_of_the_mean_size": 8.2, "mean_absolute_difference_in_changes_between_members_as_percent_of_their_mean_size": null}, "ωB97M-V against r²SCAN+rVV10": {"on_each_member's_sign": {"agree": 3, "disagree": 0}, "on_each_pair's_order": {"agree": 0, "disagree": 0, "too_close_to_tell": 3}, "mean_difference": -0.01, "mean_absolute_difference_as_percent_of_the_mean_size": 4.9, "mean_absolute_difference_in_changes_between_members_as_percent_of_their_mean_size": null}}}]}